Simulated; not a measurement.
{"formula": "PbIrF7", "space_group": "P-1", "property": "magnetic ground state among collinear orders", "method": {"name": "r²SCAN+rVV10", "program": "dft", "known_error": "On insulators without a U in our tests, it told rightly whether a magnet has a net moment or is an antiferromagnet in 124 of 135, missed measured ordered moments by 0.4 μB on average, and gave an order to 9 of 22 that really have none. Its competing phases and elements may have used any of our builds. Put on one zero, their energies agreed within 0.13 meV per atom in nine of ten, but about one magnetic run in fifty ended in another state."}, "notes": ["The moments are spins alone, and a site's is that within a sphere whose radius is about 0.4 of its atom's shortest bond. That holds only a third to three quarters of a 4d or 5d ion's spin.", "A label such as F1 counts that element's sites, in the structure's order.", "The values with spin–orbit coupling rest on a further run, with no atom moved and the spins started along c. All the others leave it out.", "Without a U, the gap in r²SCAN+rVV10 of a compound with moments on an open d shell can be several times too narrow.", "The magnetic orders were compared without spin–orbit coupling, which is strong on Ir, and can change which is lowest."], "caution": "Some of these results are doubtful; see the notes after them.", "structure": {"cell": {"a": 4.634, "b": 7.371, "c": 7.509, "alpha": 107.15, "beta": 101.26, "gamma": 92.36}, "sites": [["Pb", "2i", 0.1704, 0.3444, 0.2959], ["Ir", "2i", 0.3496, 0.1875, 0.7835], ["F", "2i", 0.0408, 0.0543, 0.8434], ["F", "2i", 0.1137, 0.1857, 0.5428], ["F", "2i", 0.2194, 0.4185, 0.9022], ["F", "2i", 0.2821, 0.5675, 0.5939], ["F", "2i", 0.3386, 0.677, 0.2736], ["F", "2i", 0.423, 0.801, 0.9729], ["F", "2i", 0.4714, 0.9551, 0.6663]], "relaxed_in": "r²SCAN+rVV10", "starting_structure": "a guess, made by putting other elements into another crystal's structure, and relaxing or resizing it with learned potentials"}, "values": {"magnetic_order": "antiferromagnetic", "kind_of_order_is_decided_in_this_method": true, "net_moment_μB_per_formula_unit": 0.0, "site_moments_μB": {"Ir": [0.87, -0.87], "F1": [0.07, -0.07], "F2": [0.07, -0.07], "F3": [0.15, -0.15], "F5": [0.07, -0.07], "F6": [0.08, -0.08], "F7": [0.17, -0.17]}, "with_spin_orbit": {"sizes_of_spin_moments_μB": {"Ir": 0.77, "F": {"from": 0.0, "to": 0.15}}}, "without_it_on_the_same_k_points": {"sizes_of_spin_moments_μB": {"Ir": 0.87, "F": {"from": 0.0, "to": 0.17}}}, "list_of_orders": [{"order": "the ground state's order (spins opposed in none of the Ir–Ir pairs at 4.63 Å, all at 4.75 Å, all at 4.82 Å and none at 4.90 Å)", "energy_meV_per_magnetic_atom": -1.0}, {"order": "spins opposed in none of the Ir–Ir pairs at 4.63 Å, all at 4.75 Å, none at 4.82 Å and none at 4.90 Å", "energy_meV_per_magnetic_atom": -0.9}, {"order": "parallel spins", "energy_meV_per_magnetic_atom": 0}, {"order": "spins opposed in none of the Ir–Ir pairs at 4.63 Å, all at 4.75 Å, none at 4.82 Å and all at 4.90 Å", "energy_meV_per_magnetic_atom": 0.0}, {"order": "spins opposed in all of the Ir–Ir pairs at 4.63 Å, all at 4.75 Å, none at 4.82 Å and none at 4.90 Å", "energy_meV_per_magnetic_atom": 0.4}]}, "ground_state": {"method": "r²SCAN+rVV10", "program": "dft", "energy_above_hull_meV_per_atom": 0}, "notes_on_the_results": {"notes": ["By their coarse meshes of k-points, the list's energies can be several meV off.", "Spins are parallel out to 4.63 Å, and opposed in all of the Ir–Ir pairs at 4.75 Å and in all at 4.82 Å. The spins form alternating (011) layers, 4.3 Å apart.", "This is the lowest state found from 17 collinear starts. The list's distances and energies, per Ir, are from rougher runs with fewer k-points, on the structure relaxed from parallel spins. With the two compared states relaxed and with the full k-points, this state lies 1.1 meV per Ir below parallel spins. The list leaves out further states, from +0.2 up.", "The ground state's band edges weren't searched for again with spin–orbit coupling, so its gap with that may be too wide."]}}